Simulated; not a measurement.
{"series": "Single impacts of Ne at 50 eV on bare monoclinic HfO₂(-111), along the normal", "what_changes": "the aim", "about": "These values are gathered from the members' own records, and the series may have further members that aren't given here. A pair of members is compared in the methods that have both. The methods disagree on it if two put it in opposite orders, each by more than any stated margin, and it's otherwise too close to tell if one is within that margin. Signs are counted likewise. A percentage is null where the mean size is within the margin. Agreement between methods doesn't show that they're right.", "quantities": [{"quantity": "the projectile's greatest depth beneath the host's highest atom, in Å", "methods_and_checks": ["Each value is from one trajectory of a neutral atom into a slab at rest, by Born–Oppenheimer dynamics in VASP in the functional that is named. It hasn't been checked against measurements."], "members": [{"member": "a point 0.1 Å from the highest Hf atom", "note": "Its own record lists a doubt.", "r²SCAN": -0.22}, {"member": "point 1 of an evenly scattered sequence", "r²SCAN": 3.45}]}, {"quantity": "the greatest kinetic energy of any of the slab's atoms, in eV", "methods_and_checks": ["Each value is from one trajectory of a neutral atom into a slab at rest, by Born–Oppenheimer dynamics in VASP in the functional that is named. It hasn't been checked against measurements."], "members": [{"member": "a point 0.1 Å from the highest Hf atom", "note": "Its own record lists a doubt.", "r²SCAN": 16.45}, {"member": "point 1 of an evenly scattered sequence", "r²SCAN": 18.07}]}, {"quantity": "the potential energy at the step with the greatest force on the projectile, in eV", "methods_and_checks": ["Single points in VASP on structures from one r²SCAN trajectory for each member, counted from the slab at rest and the projectile far away. All the methods share those structures, and what an impact leaves is partly chance, so their agreement doesn't make a jump between members a trend. No such energy has been checked against a measurement."], "members": [{"member": "a point 0.1 Å from the highest Hf atom", "note": "Its own record lists a doubt.", "r²SCAN": 45.12, "r²SCAN+rVV10": 45.01, "PBEsol": 44.39, "RPBE": 45.98}, {"member": "point 1 of an evenly scattered sequence", "r²SCAN": 17.7, "r²SCAN+rVV10": 17.56, "PBEsol": 16.92, "RPBE": 18.23}], "agreement": {"margin": 0.2, "all methods": {"on_each_member's_sign": {"agree": 2, "disagree": 0}, "on_each_pair's_order": {"agree": 1, "disagree": 0}}, "r²SCAN+rVV10 against r²SCAN": {"on_each_member's_sign": {"agree": 2, "disagree": 0}, "on_each_pair's_order": {"agree": 1, "disagree": 0}, "mean_difference": -0.125, "mean_absolute_difference_as_percent_of_the_mean_size": 0.4, "mean_absolute_difference_in_changes_between_members_as_percent_of_their_mean_size": 0.1}, "PBEsol against r²SCAN": {"on_each_member's_sign": {"agree": 2, "disagree": 0}, "on_each_pair's_order": {"agree": 1, "disagree": 0}, "mean_difference": -0.755, "mean_absolute_difference_as_percent_of_the_mean_size": 2.4, "mean_absolute_difference_in_changes_between_members_as_percent_of_their_mean_size": 0.2}, "RPBE against r²SCAN": {"on_each_member's_sign": {"agree": 2, "disagree": 0}, "on_each_pair's_order": {"agree": 1, "disagree": 0}, "mean_difference": 0.695, "mean_absolute_difference_as_percent_of_the_mean_size": 2.2, "mean_absolute_difference_in_changes_between_members_as_percent_of_their_mean_size": 1.2}}}]}